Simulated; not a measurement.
{"series": "Ordered monolayers: R = dodecyl; bare monoclinic WO₃(001); 1.84 molecules per nm²", "what_changes": "the head", "about": "These values are gathered from the members' own records, and the series may have further members that aren't given here. A pair of members is compared in the methods that have both. The methods disagree on it if two put it in opposite orders, each by more than any stated margin, and it's otherwise too close to tell if one is within that margin. Signs are counted likewise. A percentage is null where the mean size is within the margin. Agreement between methods doesn't show that they're right.", "quantities": [{"quantity": "the energy of the equation, per molecule, in eV", "methods_and_checks": ["Plane-wave PAW DFT in VASP 6.6.1, at 0 K with no vibrations. rev-vdW-DF2 relaxed the structures, and r²SCAN+rVV10, optB88-vdW and BEEF-vdW are single points on those. These calculations missed our marks against measured monolayers, as their changes of work function are off by 69 to 87%, mostly too negative, and their energies are unchecked. A second, harder search of 55 random layers found a packing over 0.1 eV lower for 3 of them, by up to 0.3 eV (16%). It moved their changes of work function, which depend strongly on the packing, by about 0.14 eV (12%) on average, and by up to 1.6 eV."], "members": [{"member": "R–COOH → RCOO* + H*", "note": "Protons moved as it relaxed. In each cell the molecules have given none to the face, where by the equation they give 1. The values are of the relaxed structure.", "rev-vdW-DF2": -2.1, "r²SCAN+rVV10": -2.22, "optB88-vdW": -2.59, "BEEF-vdW": -1.6}, {"member": "R–NH₂ → RNH₂*", "rev-vdW-DF2": -2.37, "r²SCAN+rVV10": -2.5, "optB88-vdW": -2.83, "BEEF-vdW": -1.81}, {"member": "R–OH → RO* + H*", "note": "Protons moved as it relaxed. In each cell the molecules have given none to the face, where by the equation they give 1. The values are of the relaxed structure.", "rev-vdW-DF2": -1.97, "r²SCAN+rVV10": -2.1, "optB88-vdW": -2.42, "BEEF-vdW": -1.49}, {"member": "R–PO(OH)₂ → RPO₃H* + H*", "note": "Protons moved as it relaxed. In each cell the molecules have given none to the face, where by the equation they give 1. The values are of the relaxed structure.", "rev-vdW-DF2": -2.83, "r²SCAN+rVV10": -2.94, "optB88-vdW": -3.33, "BEEF-vdW": -2.3}, {"member": "R–SH → RS* + H*", "note": "Protons moved as it relaxed. In each cell the molecules have given none to the face, where by the equation they give 1. The values are of the relaxed structure.", "rev-vdW-DF2": -1.75, "r²SCAN+rVV10": -1.82, "optB88-vdW": -2.2, "BEEF-vdW": -1.26}, {"member": "R–SO₃H → RSO₃* + H*", "note": "Protons moved as it relaxed. In each cell the molecules have given none to the face, where by the equation they give 1. The values are of the relaxed structure.", "rev-vdW-DF2": -2.1, "r²SCAN+rVV10": -2.24, "optB88-vdW": -2.6, "BEEF-vdW": -1.57}], "agreement": {"margin": 0.1, "all methods": {"on_each_member's_sign": {"agree": 6, "disagree": 0}, "on_each_pair's_order": {"agree": 13, "disagree": 0, "too_close_to_tell": 2}}, "r²SCAN+rVV10 against rev-vdW-DF2": {"on_each_member's_sign": {"agree": 6, "disagree": 0}, "on_each_pair's_order": {"agree": 14, "disagree": 0, "too_close_to_tell": 1}, "mean_difference": -0.117, "mean_absolute_difference_as_percent_of_the_mean_size": 5.3, "mean_absolute_difference_in_changes_between_members_as_percent_of_their_mean_size": 6.4}, "optB88-vdW against rev-vdW-DF2": {"on_each_member's_sign": {"agree": 6, "disagree": 0}, "on_each_pair's_order": {"agree": 14, "disagree": 0, "too_close_to_tell": 1}, "mean_difference": -0.475, "mean_absolute_difference_as_percent_of_the_mean_size": 21.7, "mean_absolute_difference_in_changes_between_members_as_percent_of_their_mean_size": 6.5}, "BEEF-vdW against rev-vdW-DF2": {"on_each_member's_sign": {"agree": 6, "disagree": 0}, "on_each_pair's_order": {"agree": 13, "disagree": 0, "too_close_to_tell": 2}, "mean_difference": 0.515, "mean_absolute_difference_as_percent_of_the_mean_size": 23.6, "mean_absolute_difference_in_changes_between_members_as_percent_of_their_mean_size": 8.3}}}, {"quantity": "the change of work function, in eV", "methods_and_checks": ["Plane-wave PAW DFT in VASP 6.6.1, at 0 K with no vibrations. rev-vdW-DF2 relaxed the structures, and r²SCAN+rVV10, optB88-vdW and BEEF-vdW are single points on those. These calculations missed our marks against measured monolayers, as their changes of work function are off by 69 to 87%, mostly too negative, and their energies are unchecked. A second, harder search of 55 random layers found a packing over 0.1 eV lower for 3 of them, by up to 0.3 eV (16%). It moved their changes of work function, which depend strongly on the packing, by about 0.14 eV (12%) on average, and by up to 1.6 eV."], "members": [{"member": "R–COOH → RCOO* + H*", "note": "Protons moved as it relaxed. In each cell the molecules have given none to the face, where by the equation they give 1. The values are of the relaxed structure.", "rev-vdW-DF2": -1.28, "r²SCAN+rVV10": -1.3, "optB88-vdW": -1.28, "BEEF-vdW": -1.27}, {"member": "R–NH₂ → RNH₂*", "rev-vdW-DF2": -1.28, "r²SCAN+rVV10": -1.28, "optB88-vdW": -1.28, "BEEF-vdW": -1.26}, {"member": "R–OH → RO* + H*", "note": "Protons moved as it relaxed. In each cell the molecules have given none to the face, where by the equation they give 1. The values are of the relaxed structure.", "rev-vdW-DF2": -1.1, "r²SCAN+rVV10": -1.1, "optB88-vdW": -1.11, "BEEF-vdW": -1.08}, {"member": "R–PO(OH)₂ → RPO₃H* + H*", "note": "Protons moved as it relaxed. In each cell the molecules have given none to the face, where by the equation they give 1. The values are of the relaxed structure.", "rev-vdW-DF2": -1.12, "r²SCAN+rVV10": -1.13, "optB88-vdW": -1.12, "BEEF-vdW": -1.12}, {"member": "R–SH → RS* + H*", "note": "Protons moved as it relaxed. In each cell the molecules have given none to the face, where by the equation they give 1. The values are of the relaxed structure.", "rev-vdW-DF2": -1.21, "r²SCAN+rVV10": -1.21, "optB88-vdW": -1.21, "BEEF-vdW": -1.18}, {"member": "R–SO₃H → RSO₃* + H*", "note": "Protons moved as it relaxed. In each cell the molecules have given none to the face, where by the equation they give 1. The values are of the relaxed structure.", "rev-vdW-DF2": -0.61, "r²SCAN+rVV10": -0.61, "optB88-vdW": -0.61, "BEEF-vdW": -0.6}], "agreement": {"margin": 0.3, "all methods": {"on_each_member's_sign": {"agree": 6, "disagree": 0}, "on_each_pair's_order": {"agree": 5, "disagree": 0, "too_close_to_tell": 10}}, "r²SCAN+rVV10 against rev-vdW-DF2": {"on_each_member's_sign": {"agree": 6, "disagree": 0}, "on_each_pair's_order": {"agree": 5, "disagree": 0, "too_close_to_tell": 10}, "mean_difference": -0.005, "mean_absolute_difference_as_percent_of_the_mean_size": 0.5, "mean_absolute_difference_in_changes_between_members_as_percent_of_their_mean_size": null}, "optB88-vdW against rev-vdW-DF2": {"on_each_member's_sign": {"agree": 6, "disagree": 0}, "on_each_pair's_order": {"agree": 5, "disagree": 0, "too_close_to_tell": 10}, "mean_difference": -0.00167, "mean_absolute_difference_as_percent_of_the_mean_size": 0.2, "mean_absolute_difference_in_changes_between_members_as_percent_of_their_mean_size": null}, "BEEF-vdW against rev-vdW-DF2": {"on_each_member's_sign": {"agree": 6, "disagree": 0}, "on_each_pair's_order": {"agree": 5, "disagree": 0, "too_close_to_tell": 10}, "mean_difference": 0.015, "mean_absolute_difference_as_percent_of_the_mean_size": 1.4, "mean_absolute_difference_in_changes_between_members_as_percent_of_their_mean_size": null}}}]}